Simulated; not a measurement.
{"series": "Single impacts of Ar at 50 eV on amorphous SiO₂ with 1.4 free OH per nm², at 75° from the normal", "what_changes": "the aim, and with it the azimuth", "about": "These values are gathered from the members' own records, and the series may have further members that aren't given here. A pair of members is compared in the methods that have both. The methods disagree on it if two put it in opposite orders, each by more than any stated margin, and it's otherwise too close to tell if one is within that margin. Signs are counted likewise. A percentage is null where the mean size is within the margin. Agreement between methods doesn't show that they're right.", "quantities": [{"quantity": "the share of its energy that the projectile takes away, in %", "methods_and_checks": ["Each value is from one trajectory of a neutral atom into a slab at rest, by Born–Oppenheimer dynamics in VASP in the functional that is named. It hasn't been checked against measurements. The periodic cells are small, which can change what leaves and the damage. Such cells were tested against much larger ones with Ar, on a learned potential. Where either cell lost an atom off its top, both lost as many in about 70%. The counts of broken bonds differed by 28% of their mean. Bonds are judged by distance."], "members": [{"member": "point 1 of an evenly scattered sequence", "note": "In r²SCAN: The Ar is reflected, and keeps 24.53 eV (49.1% of its energy). Nothing else leaves within 369 fs. Once relaxed, atoms of the slab that have moved by over 1 Å: 1 Si, 2 O and 1 H (the deepest began 1.7 Å beneath the host's top). The furthest move is 1.87 Å. Bonds between its remaining atoms that are broken: 1 Si–O. New ones: 2 Si–O (1.77 to 1.81 Å). Its own record lists a doubt.", "r²SCAN": 49.1}, {"member": "point 2 of an evenly scattered sequence", "note": "In r²SCAN: The Ar is reflected, and keeps 39.77 eV (79.5% of its energy). Nothing else leaves within 188 fs. No bond is left broken or new. Its own record lists a doubt.", "r²SCAN": 79.5}]}, {"quantity": "the projectile's greatest depth beneath the host's highest atom, in Å", "methods_and_checks": ["Each value is from one trajectory of a neutral atom into a slab at rest, by Born–Oppenheimer dynamics in VASP in the functional that is named. It hasn't been checked against measurements."], "members": [{"member": "point 1 of an evenly scattered sequence", "note": "Its own record lists a doubt.", "r²SCAN": 0.42}, {"member": "point 2 of an evenly scattered sequence", "note": "Its own record lists a doubt.", "r²SCAN": -0.82}]}, {"quantity": "the greatest kinetic energy of any of the slab's atoms, in eV", "methods_and_checks": ["Each value is from one trajectory of a neutral atom into a slab at rest, by Born–Oppenheimer dynamics in VASP in the functional that is named. It hasn't been checked against measurements."], "members": [{"member": "point 1 of an evenly scattered sequence", "note": "Its own record lists a doubt.", "r²SCAN": 8.13}, {"member": "point 2 of an evenly scattered sequence", "note": "Its own record lists a doubt.", "r²SCAN": 3.28}]}, {"quantity": "the potential energy at the step with the greatest force on the projectile, in eV", "methods_and_checks": ["Single points in VASP on structures from one r²SCAN trajectory for each member, counted from the slab at rest and the projectile far away. All the methods share those structures, and what an impact leaves is partly chance, so their agreement doesn't make a jump between members a trend. No such energy has been checked against a measurement."], "members": [{"member": "point 1 of an evenly scattered sequence", "note": "Its own record lists a doubt.", "r²SCAN": 19.0, "r²SCAN+rVV10": 18.86, "PBEsol": 18.41, "RPBE": 19.88}, {"member": "point 2 of an evenly scattered sequence", "note": "Its own record lists a doubt.", "r²SCAN": 5.33, "r²SCAN+rVV10": 5.23, "PBEsol": 4.97, "RPBE": 5.69}], "agreement": {"margin": 0.2, "all methods": {"on_each_member's_sign": {"agree": 2, "disagree": 0}, "on_each_pair's_order": {"agree": 1, "disagree": 0}}, "r²SCAN+rVV10 against r²SCAN": {"on_each_member's_sign": {"agree": 2, "disagree": 0}, "on_each_pair's_order": {"agree": 1, "disagree": 0}, "mean_difference": -0.12, "mean_absolute_difference_as_percent_of_the_mean_size": 1.0, "mean_absolute_difference_in_changes_between_members_as_percent_of_their_mean_size": 0.3}, "PBEsol against r²SCAN": {"on_each_member's_sign": {"agree": 2, "disagree": 0}, "on_each_pair's_order": {"agree": 1, "disagree": 0}, "mean_difference": -0.475, "mean_absolute_difference_as_percent_of_the_mean_size": 3.9, "mean_absolute_difference_in_changes_between_members_as_percent_of_their_mean_size": 1.7}, "RPBE against r²SCAN": {"on_each_member's_sign": {"agree": 2, "disagree": 0}, "on_each_pair's_order": {"agree": 1, "disagree": 0}, "mean_difference": 0.62, "mean_absolute_difference_as_percent_of_the_mean_size": 5.1, "mean_absolute_difference_in_changes_between_members_as_percent_of_their_mean_size": 3.8}}}]}